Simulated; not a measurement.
{"formula": "PdZn2In", "space_group": "P6_3/mmc", "property": "plasma frequency and Fermi velocity", "method": {"name": "r²SCAN", "program": "The DFT code and BoltzTraP2 26.3.1", "known_error": "In our tests on 28 metals, its plasma frequencies missed the measured ones by 13% in the median and were mostly too high, most of all in the magnets Fe and FeSn, at 1.7 and 2.6 times the measured."}, "notes": ["BoltzTraP2 interpolated the bands from 135 irreducible k-points. The sums over the Fermi surface are at 300 K, without spin–orbit coupling. The plasma frequency is Drude's, unscreened. All electrons are taken to have one mean free path λ, which isn't calculated. Correlations that make electrons heavier are left out."], "values": {"plasma_frequency_eV": 6.69, "rms_fermi_velocity_1e5_m_per_s": 11.1, "resistivity_times_mean_free_path_1e-16_ohm_m2": 12.7, "lowest_plasma_frequency_eV": 5.3, "highest_plasma_frequency_eV": 7.29, "resistivity_times_mean_free_path_along_best_axis_1e-16_ohm_m2": 11.1, "resistivity_times_mean_free_path_along_worst_axis_1e-16_ohm_m2": 17.7}, "structure": {"cell": {"a": 4.5, "c": 7.867}, "sites": [["Pd", "2c", "1/3", "2/3", 0.25], ["Zn", "4f", "1/3", "2/3", 0.5762], ["In", "2b", 0, 0, 0.25]], "relaxed_in": "r²SCAN", "starting_structure": "a guess, made by putting other elements into a known structure and scaling its cell"}, "ground_state": {"method": "r²SCAN", "program": "dft", "energy_above_hull_meV_per_atom": 131, "magnetic_order": "none"}, "notes_on_the_results": {"notes": ["The plasma frequency is 7.29 eV in the ab plane and 5.30 along c, with a root mean square of 6.69. On their own k-mesh, these sums have 0.24 states per eV and atom at the Fermi level.", "The resistivity times λ is 11.1 × 10⁻¹⁶ Ω m² in the ab plane and 17.7 along c, with a harmonic mean of 12.7."]}, "run_times": {"this_property": ["r²SCAN single point with band energies, 2 runs (8 atoms, 405 k-points): 12 s (bands at 64 k-points) and 18 s (bands at 135 k-points) on 4 vCPUs (AMD EPYC).", "r²SCAN single point with band energies (8 atoms, 405 k-points, bands at 320 k-points): 17 s on 16 vCPUs (AMD EPYC).", "BoltzTraP2, band interpolation and Boltzmann transport, 2 runs (8 atoms, 6 bands): 10 s (64 irreducible k-points) and 12 s (135 irreducible k-points) on 4 vCPUs (Intel Xeon).", "Together these used 8.0 vCPU-minutes."]}}